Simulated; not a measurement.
{"formula": "Ba7Al4Sn9", "space_group": "Fmm2", "property": "Bader charges", "method": {"name": "r²SCAN, with Bader's analysis of the density", "program": "our DFT code", "known_error": "In our tests on over 100 crystals, our DFT code's and VASP's mean charges of an element differed by 0.01 e in the median, and by about 0.3 e at most, in perchlorates, where our DFT code's match a calculation with all the electrons."}, "notes": ["Sites are numbered by element in the order of the structure's list, and are given only where an element's atoms differ by 0.05 e or more.", "A Bader charge is not an oxidation state: in a salt it's usually smaller, and in an alloy it also counts how the atoms share the space.", "Our own script averages the atoms' charges, and gives any maximum of the density on a bond between two like atoms of a non-metal or metalloid to those atoms.", "Electrons between the atoms, as in an electride, count as an atom's unless the density has a maximum there.", "The values leave out spin–orbit coupling."], "structure": {"cell": {"a": 10.708, "b": 27.691, "c": 9.283}, "sites": [["Ba", "4a", 0, 0, 0], ["Ba", "8b", 0.25, 0.25, 0.0973], ["Ba", "16e", 0.2265, 0.1038, 0.3532], ["Al", "8c", 0, 0.0584, 0.6417], ["Al", "8c", 0, 0.2008, 0.8581], ["Sn", "4a", 0, 0, 0.3922], ["Sn", "8c", 0, 0.1404, 0.0788], ["Sn", "8c", 0, 0.1538, 0.6136], ["Sn", "8c", 0, 0.2035, 0.338], ["Sn", "8d", 0.2038, 0, 0.6345]], "relaxed_in": "r²SCAN", "starting_structure": "a guess, made by putting other elements into another crystal's structure, and relaxing or resizing it with learned potentials"}, "values": {"mean_charges_e": {"Ba": 1.24, "Al": 0.85, "Sn": -1.34}, "charges_of_unlike_sites_e": {"Al1": 0.82, "Al2": 0.88, "Sn1": -0.92, "Sn2": -1.34, "Sn3": -1.61, "Sn4": -1.22, "Sn5": -1.41}, "mean_basin_volumes_Å3": {"Ba": 31.1, "Al": 18.9, "Sn": 43.9}}, "ground_state": {"method": "r²SCAN", "program": "our DFT code", "energy_above_hull_meV_per_atom": 9, "magnetic_order": "none"}, "run_times": {"this_property": ["Our DFT code, r²SCAN single point with Bader charges (20 atoms, 135 k-points): 43 s on 16 vCPUs (Intel Xeon)."]}}